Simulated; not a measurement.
{"material": "R-3 CaSnF₆(01-12) on P6₃/mmc AgAlO₂(11-20)", "family": "junctions of semiconductors and insulators", "design": {"substrate": "AgAlO2", "film": "CaSnF6", "fit": 1}, "method": "One abrupt interface between two stoichiometric slabs in vacuum, at 0 K, with the film strained to the substrate. Indices are on the axes of each space group's standard setting. Each crystal was relaxed beforehand in r²SCAN+rVV10 in VASP. The learned potential PET-MAD ranked its faces and endings, and with D3 chose the arrangement, and but for magnetic metals and some other magnets set the film's thinning and inner displacements and each slab's far face, which DFT holds as they are. r²SCAN+rVV10 in our DFT code (PAW, 480 eV, dipole correction) relaxed up to 6 Å on each side of the interface, and the same atoms of each slab alone, for up to three pairs of endings. The values are those of the pair with the highest work of separation less the cost of its two cuts, which is the potential's less what the bare slabs gain in DFT. Band edges are those of the unstrained bulk crystals in HSE06, plus any spin–orbit shift from r²SCAN in VASP, lined up by the atoms' potentials in each slab's middle, and followed to the interface along any field there.", "check_against_measurements": {"summary": "The valence offsets were compared with published measurements on 103 pairs, whatever face was measured, and the conduction offsets on 40, many of them derived from measured gaps. They were 0.91 and 0.93 eV off (root mean square). Half of the valence offsets were within 0.38 eV, but 19 missed by over 1 eV, and the worst by 3.9 eV. Sorted afterwards, those with a face that is said to be made neutral by a partly filled plane, or with a warning of a field, did no better than predicting no change, and those with a gap of over 6 eV were about 1.2 eV off. The work and the dipole are unchecked. About a fifth of the library was added after this comparison: most of its magnets, ordered alloys and semimetals, every crystal of over 24 atoms, and those with Pr, Nd or a noble gas.", "properties": {"valence offset": {"bar": "missed, with a mean error in a change of 0.92 eV, against a bar of 0.35 and 1.76 for predicting no change", "least_change_taken_as_resolved": "0.95 eV"}, "conduction offset": {"bar": "missed, with a mean error in a change of 0.70 eV, against a bar of 0.35 and 1.42 for predicting no change", "least_change_taken_as_resolved": "0.95 eV"}}}, "known_limit": "Our DFT code often warns that a k-mesh, which is shifted off Γ, lacks the crystal's symmetry. For 107 bulk crystals with that warning, the HSE06 gaps were within 0.1 eV of VASP's. Its effect on the slabs is untested.", "warnings": ["Nothing tests how far the two crystals would react in time, or whether this interface could be grown. Other faces, endings or oxygen contents can give very different values."], "caution": "Some of these results are doubtful; see the notes after them.", "substrate": {"formula": "AgAlO2", "space_group": "P6_3/mmc", "lattice_lengths_A": [2.869, 2.869, 12.224], "face": "(11-20)", "cells_in_the_ending": 1, "outer_planes_before_relaxing": "Ag₂Al₂O₄, Ag₂Al₂O₄ at 1.4 Å, Ag₂Al₂O₄ at 2.9 Å", "on_the_relaxed_bare_face": "each element's outermost atom lies at a depth of 0.0 Å for Ag, 0.1 Å for O and 0.4 Å for Al", "hse06_gap_eV": 2.88, "r2scan_rvv10_gap_without_spin_orbit_coupling_eV": 1.92, "spin_orbit_coupling_included": true, "bare_ionisation_energy_eV": 6.08, "bare_electron_affinity_eV": 3.2}, "film": {"formula": "CaSnF6", "space_group": "R-3", "lattice_lengths_A": [5.176, 5.176, 15.222], "face": "(01-12)", "cells_in_the_ending": 1, "outer_planes_before_relaxing": "F, F₂ at 1.2 Å, CaSn at 1.8 Å, F₂ at 2.4 Å (the cut goes through a plane of F₂, and leaves it partly filled, with F)", "on_the_relaxed_bare_face": "each element's outermost atom lies at a depth of 0.0 Å for F, 1.7 Å for Sn and 1.8 Å for Ca", "note": "The lattice lengths are the unstrained crystal's, and the bare levels the strained film's.", "hse06_gap_eV": 7.97, "r2scan_rvv10_gap_without_spin_orbit_coupling_eV": 6.47, "spin_orbit_coupling_included": true, "bare_ionisation_energy_eV": 11.71, "bare_electron_affinity_eV": 3.74}, "fit": "2 cells of CaSnF₆(01-12) on 1 of AgAlO₂(11-20), with [2-1-10] along [1-100], in 60.7 Å² and 184 atoms; the film is strained by +3.8% and −4.0% in the plane and −0.1% along its normal", "values": {"valence_offset_eV": -4.22, "conduction_offset_eV": 0.88, "work_of_separation_J_per_m2": 0.74, "shortest_distance_across_A": 1.92, "interface_dipole_eV": 1.41, "alignment": "straddling (type I), with the lower conduction edge in AgAlO₂ and the higher valence edge in AgAlO₂"}, "standard_errors": {}, "definitions": {"valence_offset_eV": "The film's valence edge less the substrate's.", "conduction_offset_eV": "The film's conduction edge less the substrate's.", "work_of_separation_J_per_m2": "The energy to part the interface into two relaxed slabs, with the film still strained.", "shortest_distance_across_A": "The shortest distance between an atom of the substrate and one of the film.", "interface_dipole_eV": "How far joining raises the film's levels against the substrate's, from where a common vacuum level puts them."}, "search": ["the learned potential PET-MAD, with D3's dispersion, relaxed 32 placings, and has a work of separation of 0.84 J/m² for this one", "AgAlO₂ ends, before relaxing and in one cell of its face, in Ag₂Al₂O₄, Ag₂Al₂O₄ at 1.4 Å, Ag₂Al₂O₄ at 2.9 Å", "CaSnF₆ ends, before relaxing and in one cell of its face, in F, F₂ at 1.2 Å, CaSn at 1.8 Å, F₂ at 2.4 Å (the cut goes through a plane of F₂, and leaves it partly filled, with F)"], "other_endings": [], "bonding": "shortest distance across 1.92 Å (F–Al, the film's atom first); contacts within 1.17 times their covalent radii and 0.7 Å of both atoms' shortest: F–Al 3.3 per nm² at 1.92–1.98 Å, Ca–O 3.3 per nm² at 2.38–2.49 Å", "structure": {"cell_A": [[4.97, 0.0, 0.0], [0.0, 12.224, 0.0], [0.0, 0.0, 51.2]], "symbols": "Ag Ag Al Al O O O O Ag Ag Al Al O O O O Ag Ag Al Al O O O O Ag Ag Al Al O O O O Ag Ag Al Al O O O O Ag Ag Al Al O O O O Ag Ag Al Al O O O O Ag Ag Al Al O O O O Ag Ag Al Al O O O O Ag Ag Al Al O O O O Ag Ag Al Al O O O O Ag Ag Al Al O O O O Ag Ag Al Al O O O O F F F Ca Sn F F F F F F Ca Sn F F F F F F Ca Sn F F F F F F Ca Sn F F F F F F Ca Sn F F F F F F Ca Sn F F F F F F Ca Sn F F F F F F Ca Sn F F F F F F Ca Sn F F F F F F Ca Sn F F F", "substrate_atoms": 104, "positions_from_the_learned_potential_A": [[3.48, 3.05, 6.87], [1.5, 9.16, 6.87], [0.0, 12.22, 7.24], [0.0, 6.11, 7.24], [3.51, 0.93, 6.93], [1.46, 11.28, 6.94], [1.46, 7.04, 6.93], [3.51, 5.17, 6.94], [0.9, 3.06, 8.37], [4.07, 9.17, 8.37], [2.48, 12.22, 8.29], [2.49, 6.11, 8.29], [0.89, 0.98, 8.46], [4.08, 11.24, 8.46], [4.08, 7.09, 8.45], [0.89, 5.13, 8.46], [3.35, 3.06, 9.82], [1.62, 9.17, 9.82], [4.97, 12.22, 9.91], [4.97, 6.11, 9.91], [3.33, 0.95, 9.84], [1.64, 11.28, 9.84], [1.64, 7.06, 9.84], [3.33, 5.16, 9.84], [0.84, 3.06, 11.27], [4.13, 9.17, 11.27], [2.48, 0.0, 11.27], [2.48, 6.11, 11.27], [0.83, 0.96, 11.3], [4.14, 11.27, 11.3], [4.14, 7.07, 11.3], [0.83, 5.16, 11.3], [3.31, 3.06, 12.72], [1.66, 9.17, 12.72], [0.0, 0.0, 12.72], [0.0, 6.11, 12.72], [3.31, 0.95, 12.72], [1.66, 11.27, 12.72], [1.66, 7.07, 12.72], [3.31, 5.16, 12.72], [0.83, 3.06, 14.16], [4.14, 9.17, 14.16], [2.48, 0.0, 14.16], [2.48, 6.11, 14.16], [0.83, 0.95, 14.16], [4.14, 11.27, 14.16], [4.14, 7.07, 14.16], [0.83, 5.16, 14.16], [3.31, 3.06, 15.59], [1.66, 9.17, 15.59], [0.0, 0.0, 15.59], [0.0, 6.11, 15.59], [3.31, 0.95, 15.59], [1.66, 11.27, 15.59], [1.66, 7.07, 15.59], [3.31, 5.16, 15.59], [0.83, 3.06, 17.02], [4.14, 9.17, 17.02], [2.48, 0.0, 17.02], [2.48, 6.11, 17.02], [0.83, 0.95, 17.02], [4.14, 11.27, 17.02], [4.14, 7.07, 17.02], [0.83, 5.16, 17.02], [3.31, 3.06, 18.46], [1.66, 9.17, 18.46], [0.0, 0.0, 18.46], [0.0, 6.11, 18.46], [3.31, 0.95, 18.46], [1.66, 11.27, 18.46], [1.66, 7.07, 18.46], [3.31, 5.16, 18.46], [0.83, 3.04, 19.9], [4.14, 9.15, 19.91], [2.46, 12.2, 19.92], [2.5, 6.09, 19.91], [0.81, 0.94, 19.91], [4.12, 11.25, 19.85], [4.16, 7.05, 19.9], [0.85, 5.14, 19.84], [3.33, 2.99, 21.33], [1.64, 9.1, 21.34], [4.93, 12.15, 21.3], [0.04, 6.04, 21.28], [3.28, 0.87, 21.39], [1.6, 11.21, 21.28], [1.69, 6.99, 21.37], [3.36, 5.09, 21.28], [0.86, 2.88, 22.76], [4.1, 8.99, 22.79], [2.41, 12.06, 22.86], [2.55, 5.95, 22.86], [0.79, 0.8, 22.83], [4.02, 11.09, 22.65], [4.18, 6.91, 22.81], [0.94, 4.98, 22.6], [3.38, 2.83, 24.15], [1.59, 8.93, 24.16], [4.87, 11.87, 24.03], [0.1, 5.75, 23.99], [3.42, 0.7, 24.37], [1.48, 11.03, 24.08], [1.55, 6.79, 24.34], [3.47, 4.95, 24.12], [0.73, 7.29, 44.33], [3.99, 3.14, 43.2], [3.27, 6.46, 43.11], [2.39, 4.52, 42.5], [4.86, 1.43, 42.63], [1.39, 2.59, 41.99], [0.66, 5.81, 41.98], [4.11, 1.71, 40.81], [3.15, 4.8, 40.46], [1.56, 6.79, 39.28], [0.79, 4.02, 39.27], [4.83, 2.02, 38.68], [2.34, 5.08, 38.68], [3.9, 6.15, 38.09], [3.13, 3.37, 38.08], [1.55, 5.38, 36.89], [0.64, 2.41, 36.61], [4.04, 4.43, 35.43], [3.26, 1.66, 35.42], [2.34, 5.77, 34.83], [4.83, 2.72, 34.82], [1.41, 3.78, 34.23], [0.64, 7.12, 34.22], [4.04, 3.01, 33.04], [3.13, 6.16, 32.75], [1.55, 2.06, 31.57], [0.78, 5.41, 31.56], [4.83, 3.41, 30.97], [2.34, 6.47, 30.96], [3.95, 1.39, 30.44], [3.12, 4.75, 30.31], [1.69, 6.75, 29.09], [0.25, 3.27, 28.82], [4.43, 5.63, 27.01], [3.54, 2.82, 26.73], [2.35, 6.8, 26.86], [0.26, 3.8, 26.97], [1.95, 4.68, 27.38], [0.98, 2.04, 26.35], [0.77, 4.38, 25.13], [0.73, 1.18, 44.33], [3.99, 9.26, 43.2], [3.27, 0.35, 43.11], [2.39, 10.63, 42.5], [4.86, 7.54, 42.63], [1.39, 8.7, 41.99], [0.66, 11.93, 41.98], [4.11, 7.82, 40.81], [3.15, 10.91, 40.46], [1.56, 0.68, 39.28], [0.79, 10.13, 39.27], [4.83, 8.14, 38.68], [2.34, 11.19, 38.68], [3.9, 0.03, 38.09], [3.13, 9.48, 38.08], [1.55, 11.49, 36.89], [0.64, 8.53, 36.61], [4.04, 10.54, 35.43], [3.26, 7.77, 35.42], [2.34, 11.89, 34.83], [4.83, 8.83, 34.82], [1.41, 9.9, 34.23], [0.64, 1.01, 34.22], [4.04, 9.13, 33.04], [3.13, 0.05, 32.75], [1.55, 8.18, 31.57], [0.78, 11.52, 31.56], [4.83, 9.52, 30.97], [2.34, 0.35, 30.96], [3.92, 7.51, 30.37], [3.1, 10.83, 30.36], [1.8, 0.64, 29.05], [0.71, 9.49, 28.93], [4.2, 11.67, 27.89], [3.32, 8.85, 27.35], [2.69, 0.66, 26.78], [4.93, 9.98, 27.21], [1.61, 10.96, 26.82], [0.7, 8.31, 26.45], [4.25, 10.7, 25.45]], "relaxed_positions_A": [[3.48, 3.05, 6.87], [1.5, 9.16, 6.87], [0.0, 12.22, 7.24], [0.0, 6.11, 7.24], [3.51, 0.93, 6.93], [1.46, 11.28, 6.94], [1.46, 7.04, 6.93], [3.51, 5.17, 6.94], [0.9, 3.06, 8.37], [4.07, 9.17, 8.37], [2.48, 12.22, 8.29], [2.49, 6.11, 8.29], [0.89, 0.98, 8.46], [4.08, 11.24, 8.46], [4.08, 7.09, 8.45], [0.89, 5.13, 8.46], [3.35, 3.06, 9.82], [1.62, 9.17, 9.82], [4.97, 12.22, 9.91], [4.97, 6.11, 9.91], [3.33, 0.95, 9.84], [1.64, 11.28, 9.84], [1.64, 7.06, 9.84], [3.33, 5.16, 9.84], [0.84, 3.06, 11.27], [4.13, 9.17, 11.27], [2.48, 0.0, 11.27], [2.48, 6.11, 11.27], [0.83, 0.96, 11.3], [4.14, 11.27, 11.3], [4.14, 7.07, 11.3], [0.83, 5.16, 11.3], [3.31, 3.06, 12.72], [1.66, 9.17, 12.72], [0.0, 0.0, 12.72], [0.0, 6.11, 12.72], [3.31, 0.95, 12.72], [1.66, 11.27, 12.72], [1.66, 7.07, 12.72], [3.31, 5.16, 12.72], [0.83, 3.06, 14.16], [4.14, 9.17, 14.16], [2.48, 0.0, 14.16], [2.48, 6.11, 14.16], [0.83, 0.95, 14.16], [4.14, 11.27, 14.16], [4.14, 7.07, 14.16], [0.83, 5.16, 14.16], [3.31, 3.06, 15.59], [1.66, 9.17, 15.59], [0.0, 0.0, 15.59], [0.0, 6.11, 15.59], [3.31, 0.95, 15.59], [1.66, 11.27, 15.59], [1.66, 7.07, 15.59], [3.31, 5.16, 15.59], [0.83, 3.06, 17.02], [4.14, 9.17, 17.02], [2.48, 0.0, 17.02], [2.48, 6.11, 17.02], [0.83, 0.95, 17.02], [4.14, 11.27, 17.02], [4.14, 7.07, 17.02], [0.83, 5.16, 17.02], [3.31, 3.06, 18.46], [1.66, 9.17, 18.46], [0.0, 0.0, 18.46], [0.0, 6.11, 18.46], [3.31, 0.95, 18.46], [1.66, 11.27, 18.46], [1.66, 7.07, 18.46], [3.31, 5.16, 18.46], [0.84, 3.04, 19.89], [4.14, 9.16, 19.9], [2.47, 12.2, 19.91], [2.5, 6.09, 19.91], [0.82, 0.94, 19.91], [4.12, 11.26, 19.87], [4.15, 7.05, 19.91], [0.85, 5.15, 19.86], [3.33, 3.01, 21.34], [1.64, 9.12, 21.34], [4.95, 12.17, 21.3], [0.03, 6.06, 21.29], [3.29, 0.9, 21.39], [1.62, 11.22, 21.31], [1.68, 7.02, 21.39], [3.35, 5.11, 21.32], [0.86, 2.92, 22.76], [4.11, 9.03, 22.79], [2.44, 12.11, 22.85], [2.53, 6.0, 22.86], [0.81, 0.84, 22.81], [4.05, 11.12, 22.67], [4.17, 6.95, 22.81], [0.92, 5.02, 22.63], [3.37, 2.91, 24.18], [1.6, 9.02, 24.2], [4.9, 11.93, 24.02], [0.08, 5.81, 24.0], [3.47, 0.77, 24.37], [1.52, 11.14, 24.16], [1.53, 6.85, 24.35], [3.45, 5.05, 24.2], [0.68, 7.26, 44.32], [3.94, 3.11, 43.2], [3.22, 6.43, 43.11], [2.34, 4.49, 42.5], [4.81, 1.4, 42.62], [1.34, 2.56, 41.99], [0.61, 5.78, 41.98], [4.06, 1.68, 40.81], [3.1, 4.76, 40.45], [1.51, 6.76, 39.28], [0.74, 3.98, 39.27], [4.78, 1.99, 38.68], [2.29, 5.04, 38.68], [3.85, 6.11, 38.08], [3.08, 3.33, 38.08], [1.5, 5.34, 36.89], [0.6, 2.38, 36.61], [3.99, 4.39, 35.42], [3.21, 1.62, 35.41], [2.29, 5.74, 34.82], [4.78, 2.68, 34.82], [1.36, 3.75, 34.22], [0.6, 7.09, 34.22], [3.99, 2.98, 33.03], [3.08, 6.13, 32.75], [1.5, 2.03, 31.56], [0.73, 5.37, 31.55], [4.78, 3.38, 30.96], [2.29, 6.43, 30.96], [3.91, 1.35, 30.48], [3.07, 4.7, 30.36], [1.69, 6.71, 29.09], [0.26, 3.24, 28.84], [4.39, 5.56, 27.07], [3.55, 2.71, 26.81], [2.34, 6.7, 26.7], [0.24, 3.74, 26.97], [1.93, 4.62, 27.4], [0.99, 2.0, 26.32], [0.75, 4.43, 25.16], [0.68, 1.14, 44.32], [3.94, 9.22, 43.2], [3.22, 0.32, 43.11], [2.34, 10.6, 42.5], [4.81, 7.51, 42.62], [1.34, 8.67, 41.99], [0.61, 11.89, 41.98], [4.06, 7.79, 40.81], [3.1, 10.88, 40.45], [1.51, 0.64, 39.28], [0.74, 10.1, 39.27], [4.78, 8.1, 38.68], [2.29, 11.16, 38.68], [3.85, 0.0, 38.08], [3.08, 9.45, 38.08], [1.5, 11.46, 36.89], [0.6, 8.49, 36.61], [3.99, 10.51, 35.42], [3.21, 7.74, 35.41], [2.29, 11.85, 34.82], [4.78, 8.8, 34.82], [1.36, 9.86, 34.22], [0.6, 0.97, 34.22], [3.99, 9.09, 33.03], [3.08, 0.02, 32.75], [1.5, 8.14, 31.56], [0.73, 11.49, 31.55], [4.78, 9.49, 30.96], [2.29, 0.32, 30.96], [3.9, 7.47, 30.43], [3.05, 10.78, 30.41], [1.74, 0.6, 29.08], [0.58, 9.42, 28.93], [4.08, 11.57, 27.89], [3.24, 8.78, 27.25], [2.67, 0.55, 26.6], [4.85, 9.91, 27.19], [1.54, 10.89, 26.88], [0.64, 8.24, 26.48], [4.22, 10.74, 25.44]], "largest_force_eV_per_A": 0.065}, "notes_on_the_results": {"warnings": ["CaSnF₆'s bare levels, and so the dipole, are those of its partly filled plane, and may be far from a real surface's. So may the line-up, where the crystals hardly bond.", "The joined cell has rearranged, moving an atom of F in CaSnF₆ by 1.7 Å, and another search could end elsewhere."]}, "run_times": ["structure search with the learned potential PET-MAD and D3 (184 atoms): 439 s on 16 vCPUs (Intel Xeon).", "r²SCAN+rVV10 potentials and edges of a bulk crystal in our DFT code, 2 runs (8 atoms): 3 to 6 s each on 16 vCPUs (AMD EPYC).", "HSE06 band edges of a bulk crystal in our DFT code, 2 runs (8 atoms): 7 to 8 s each on 16 vCPUs (AMD EPYC).", "r²SCAN+rVV10 relaxation of a slab in our DFT code, 3 runs (80 to 184 atoms): 66 to 1,034 s each on 16 vCPUs (Intel Xeon).", "r²SCAN+rVV10 single point of a slab in our DFT code, 3 runs (80 to 184 atoms): 44 to 139 s each on 16 vCPUs (Intel Xeon)."]}